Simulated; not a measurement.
{"film": "amorphous InGaZnO₄ of low density (5.53 g/cm³)", "defect": "an added H₂ molecule", "series": "H₂ molecules in amorphous InGaZnO₄ of low density (5.53 g/cm³), from site to site", "method": "Plane-wave PAW DFT in our DFT code, at the one k-point (¼, ¼, ¼) and at the film's own fixed lattice. r²SCAN found the structures, with the middle of a smooth cutoff at 330 eV in the searches and then at 540 eV. HSE06, DD-PBE0 and HISS are single points at those structures, at 510 eV. DD-PBE0 has 1/ε∞ = 0.292 of exact exchange, by the film's calculated ε∞, and HISS is a double range-separated hybrid. An even number of electrons was relaxed without spin, and then tested for a lower magnetic state in r²SCAN, but in the hybrids only at saddles with a narrow gap. \"HSE06, relaxed\" is no single point, but has each structure converged again in HSE06. At each charge DFT relaxed starting structures about the site, and for a full shell that stayed there a learned potential proposed more. The lowest form at the site was taken, which needn't be the lowest in the cell. Where hops were searched, it then settled, step by step, into any lower minimum that it reaches with its electrons kept, either over less than 0.2 eV or, if that minimum is no hop away, by a way no higher than its lowest hop. Values are for the settled form unless they say otherwise. Only intact H₂ was searched, and a split pair may lie lower. Its turning is treated as a harmonic vibration, which is crude in a wide void. A hop moves an O or H by over 1.5 Å to another site, or changes what an H is bonded to. It keeps any trapped electrons at every minimum and saddle on its way, and in r²SCAN has a barrier back of at least 0.15 eV. Its barrier is r²SCAN's highest saddle over the start, with no zero-point energy or correction for images. Where it has several, those within 0.1 eV of that one were tested too, and some lower ones, as where its prefactor is large. Its rate adds the waiting time over any of them that lengthens the wait by a quarter or more in some method. An untested one may still be the slowest. A rate is along that one way, and counts no time in any minimum but the start. A hop's end may fall further. A single hop may be undone, so these aren't the activation energies of diffusion. Climbing-image nudged elastic bands (NEBs) ran towards the likeliest neighbouring minima. A saddle was sought at each hump, and any that converged was relaxed down both sides, until saddles, or NEBs with no hump, joined the two ends, or a few rounds had run. The lowest hops found are given, with each sort of end in turn. Rates are from harmonic transition-state theory with quantum modes and no thermal expansion, times Skodje and Truhlar's tunnelling factor for a parabolic barrier. A prefactor is one saddle's rate divided by exp(−barrier/kT), so it includes the zero-point energy, which the barrier leaves out. Every method's rate has r²SCAN's prefactor, in which any other mode within 15 cm⁻¹ of zero counts as 15. The modes are the whole cell's, at the lower cutoff. Structures and charges are r²SCAN's. In, Ga and Zn count as bonded to O within 2.65, 2.35 and 2.5 Å, and to H within 2.45, 2.2 and 2.25. A bond to O is broken or made if it passes that by 0.15 Å on both sides. Coordinates are in Å from the O, the vacant site, the H or the middle of two H.", "film's_making": "The film is modelled by 8 cubic, periodic and stoichiometric cells of 168 atoms, with no surface and no hydrogen of their own. A learned potential cooled each from a melt, at 10 K/ps from 1,900 to 700 K, in a swollen box that it then released, which left it less dense, with wider voids. r²SCAN relaxed the cells to zero pressure, though a cube keeps a shear stress of about 1 GPa, and aged them: it put a vacancy (neutral, and +2) or a proton at each O, or a hydride beside each metal atom, relaxed, undid that and relaxed again, and kept any form that was over 0.04 eV lower with no O–O or metal–metal bond. A wider search can still find lower ones. A sputtered or ALD film isn't made so, and its structure may differ.", "known_errors": "At 34 sites r²SCAN's search was repeated with twice the effort and another seed. Of their 50 lowest barriers, 37 stayed within 0.05 eV. The rest moved by a median of 24%, and three several-fold, mostly as the defect began in another form. At the full cutoff and with opposite finite differences, 12 hops' r²SCAN prefactors moved by 0.08 of a decade (root mean square; 20%), but the harmonic approximation itself wasn't tested. Converged again in cells eight times as large, in r²SCAN at the lower cutoff, 61 barriers moved by 0.10 eV (root mean square; 12% of their mean), and most where the defect rearranges the film widely. Nine more had saddles whose filled level lay over r²SCAN's conduction edge or within 0.3 eV of it, and at least four of those ionised. Even with their electrons kept at the defect, the nine fell by 25% on average (17% in HSE06 at those structures), and two by over 75%. At the same structures, 31 r²SCAN barriers differed in VASP by 0.05 eV (root mean square; 6%). Against the RPA at the same structures, 36 barriers of defects with H were on average 12% lower in r²SCAN, and 7 to 8% in HSE06 and DD-PBE0, while HISS's scattered by 12%. For 24 of bare vacancies, the root mean square difference was 5% in HSE06 and DD-PBE0, 10% in r²SCAN and 14% in HISS.", "lab_check": "We found no measured barrier or rate that is known to be this defect's, so these values are unchecked. Models of films' anneals and transistors' drift that were built on like calculations have missed their tests against measurements.", "cell": {"atoms": "In24 Ga24 Zn24 O96", "side_Å": 13.09, "film's_density_g/cm³": 5.53}, "site": "cell 5, site 94, an O that was chosen beside its cell's widest void", "charges": [{"charge": "0", "start": {"hydrogen_is": "H₂", "hydrogen": [{"nearest_O_Å": 2.453, "other_H_Å": 0.75, "Bader_charge_e": -0.09}, {"nearest_O_Å": 2.286, "other_H_Å": 0.75, "Bader_charge_e": 0.08}]}, "search": "33 relaxations at neighbouring places, 26 NEBs and 30 saddles", "hops": [{"hop": "H₂ moves to another place", "saddles_on_the_way": 1, "H_moves_Å": [3.84, 3.33], "film's_change": {"furthest_move": "O by 0.10 Å"}, "saddle": {"its_unstable_mode_moves_most": "H", "hydrogen": [{"nearest_O_Å": 2.309, "other_H_Å": 0.75, "Bader_charge_e": -0.09}, {"nearest_O_Å": 1.988, "other_H_Å": 0.75, "Bader_charge_e": 0.07}], "atoms_within_3.5_Å_of_the_moving_H_xyz": "H 0.00 0.00 0.00; H 0.67 -0.19 0.27; Ga 0.02 1.99 -0.98; O -1.66 1.61 -0.10; O 0.27 0.74 -2.31; O -1.45 -1.06 1.86; O 1.61 -1.51 1.43; Zn -2.48 0.61 1.35; Ga 0.26 -1.44 2.55; O 1.60 2.61 -0.28; Zn -1.31 -0.09 -2.97; Zn 1.88 -0.14 -2.91", "imaginary_wavenumber_cm⁻¹": 174}, "end": {"hydrogen_is": "H₂", "hydrogen": [{"nearest_O_Å": 2.552, "other_H_Å": 0.749, "Bader_charge_e": -0.08}, {"nearest_O_Å": 2.203, "other_H_Å": 0.749, "Bader_charge_e": 0.06}]}, "end_over_the_start_eV": {"r²SCAN": 0.15, "HSE06": 0.17, "DD-PBE0": 0.16, "HISS": 0.16, "HSE06, relaxed": 0.16}, "barrier_eV": {"r²SCAN": 0.36, "HSE06": 0.34, "DD-PBE0": 0.34, "HISS": 0.33, "HSE06, relaxed": 0.35}, "barrier's_range_across_methods": {"eV": 0.03, "percent_of_their_mean": 9}, "zero-point_change_eV": 0.03, "rates": {"100 °C": {"prefactor_THz": 0.78, "log10_of_the_rate_per_second": {"r²SCAN": 7.1, "HSE06": 7.2, "DD-PBE0": 7.3, "HISS": 7.5, "HSE06, relaxed": 7.2}, "range_in_decades": 0.4, "H's_rate_over_D's": 1.2}, "250 °C": {"prefactor_THz": 0.91, "log10_of_the_rate_per_second": {"r²SCAN": 8.5, "HSE06": 8.6, "DD-PBE0": 8.7, "HISS": 8.8, "HSE06, relaxed": 8.6}, "range_in_decades": 0.3, "H's_rate_over_D's": 1.3}, "400 °C": {"prefactor_THz": 0.96, "log10_of_the_rate_per_second": {"r²SCAN": 9.3, "HSE06": 9.4, "DD-PBE0": 9.5, "HISS": 9.5, "HSE06, relaxed": 9.4}, "range_in_decades": 0.2, "H's_rate_over_D's": 1.3}}}, {"hop": "from H₂ to one H on metal and a hydroxyl", "saddles_on_the_way": 1, "H_moves_Å": [0.6, 1.32], "film's_change": {"furthest_move": "Ga by 0.84 Å", "move_over_0.5_Å": "1 Ga", "bonds_broken": "1 In–O and 1 Ga–O"}, "saddle": {"its_unstable_mode_moves_most": "H", "hydrogen": [{"nearest_O_Å": 2.292, "its_metals": "Ga at 2.02 Å (4 O)", "other_H_Å": 1.009, "Bader_charge_e": -0.41}, {"nearest_O_Å": 1.284, "next_O_Å": 2.91, "between_those_O_Å": 3.37, "nearest_O's_metals": "Ga at 1.85 Å (4 O), Ga at 1.87 Å (4 O)", "other_H_Å": 1.009, "Bader_charge_e": 0.42}], "atoms_within_3.5_Å_of_the_moving_H_xyz": "H 0.00 0.00 0.00; H -0.28 -0.23 -0.94; O 0.40 0.34 1.17; Ga 2.23 0.71 1.25; Ga -0.84 0.34 2.54; O -1.91 -2.07 0.74; Ga -0.63 -1.14 -2.71; O -2.51 0.72 1.84; O 2.02 -2.50 0.07; O -0.78 2.45 -2.05; O 3.28 0.20 -0.20; Zn 0.84 1.65 -2.76; O -0.64 -2.76 -1.85", "imaginary_wavenumber_cm⁻¹": 1016}, "end": {"hydrogen_is": "one H on metal and a hydroxyl", "hydrogen": [{"nearest_O_Å": 2.584, "its_metals": "Ga at 1.58 Å (3 O)", "other_H_Å": 1.678, "Bader_charge_e": -0.43}, {"nearest_O_Å": 0.979, "next_O_Å": 2.83, "between_those_O_Å": 3.44, "nearest_O's_metals": "Ga at 1.89 Å (4 O), Ga at 1.92 Å (4 O)", "other_H_Å": 1.678, "Bader_charge_e": 0.61}]}, "end_over_the_start_eV": {"r²SCAN": -0.12, "HSE06": -0.18, "DD-PBE0": -0.18, "HISS": -0.18, "HSE06, relaxed": -0.17}, "barrier_eV": {"r²SCAN": 0.49, "HSE06": 0.55, "DD-PBE0": 0.61, "HISS": 0.76, "HSE06, relaxed": 0.56}, "barrier's_range_across_methods": {"eV": 0.27, "percent_of_their_mean": 46}, "zero-point_change_eV": -0.08, "rates": {"100 °C": {"prefactor_THz": 29.0, "log10_of_the_rate_per_second": {"r²SCAN": 6.9, "HSE06": 6.0, "DD-PBE0": 5.2, "HISS": 3.2, "HSE06, relaxed": 6.0}, "range_in_decades": 3.6, "H's_rate_over_D's": 4.2}, "250 °C": {"prefactor_THz": 7.7, "log10_of_the_rate_per_second": {"r²SCAN": 8.2, "HSE06": 7.6, "DD-PBE0": 7.0, "HISS": 5.6, "HSE06, relaxed": 7.5}, "range_in_decades": 2.6, "H's_rate_over_D's": 3.0}, "400 °C": {"prefactor_THz": 3.8, "log10_of_the_rate_per_second": {"r²SCAN": 8.9, "HSE06": 8.4, "DD-PBE0": 8.0, "HISS": 6.9, "HSE06, relaxed": 8.4}, "range_in_decades": 2.0, "H's_rate_over_D's": 2.5}}}, {"hop": "H₂ moves to another place", "saddles_on_the_way": 1, "H_moves_Å": [3.52, 3.39], "film's_change": {"furthest_move": "O by 0.12 Å"}, "saddle": {"its_unstable_mode_moves_most": "H", "hydrogen": [{"nearest_O_Å": 2.151, "other_H_Å": 0.744, "Bader_charge_e": -0.05}, {"nearest_O_Å": 1.916, "other_H_Å": 0.744, "Bader_charge_e": 0.03}], "atoms_within_3.5_Å_of_the_moving_H_xyz": "H 0.00 0.00 0.00; H 0.68 -0.30 -0.01; O -1.99 -0.82 -0.04; O 0.50 2.26 0.76; O 2.14 -1.30 -0.74; Ga -0.79 1.73 1.84; O -1.01 -0.04 2.51; Zn -1.42 -1.84 1.53; O -0.59 -1.41 -2.56; Ga 2.28 2.11 0.58; Ga -2.15 -1.82 -1.55; Ga -3.21 0.40 0.61; O -2.50 2.01 1.13; In 1.21 -2.51 -2.08", "imaginary_wavenumber_cm⁻¹": 205}, "end": {"hydrogen_is": "H₂", "hydrogen": [{"nearest_O_Å": 2.229, "its_metals": "Zn at 2.10 Å (4 O)", "other_H_Å": 0.751, "Bader_charge_e": 0.01}, {"nearest_O_Å": 2.126, "its_metals": "Zn at 2.11 Å (4 O)", "other_H_Å": 0.751, "Bader_charge_e": 0.0}]}, "end_over_the_start_eV": {"r²SCAN": 0.37, "HSE06": 0.37, "DD-PBE0": 0.36, "HISS": 0.35, "HSE06, relaxed": 0.36}, "barrier_eV": {"r²SCAN": 0.54, "HSE06": 0.53, "DD-PBE0": 0.52, "HISS": 0.5, "HSE06, relaxed": 0.53}, "barrier's_range_across_methods": {"eV": 0.05, "percent_of_their_mean": 9}, "zero-point_change_eV": 0.03, "rates": {"100 °C": {"prefactor_THz": 0.98, "log10_of_the_rate_per_second": {"r²SCAN": 4.7, "HSE06": 4.9, "DD-PBE0": 5.0, "HISS": 5.3, "HSE06, relaxed": 4.9}, "range_in_decades": 0.6, "H's_rate_over_D's": 1.2}, "250 °C": {"prefactor_THz": 1.2, "log10_of_the_rate_per_second": {"r²SCAN": 6.8, "HSE06": 7.0, "DD-PBE0": 7.1, "HISS": 7.3, "HSE06, relaxed": 7.0}, "range_in_decades": 0.4, "H's_rate_over_D's": 1.3}, "400 °C": {"prefactor_THz": 1.3, "log10_of_the_rate_per_second": {"r²SCAN": 8.0, "HSE06": 8.2, "DD-PBE0": 8.2, "HISS": 8.4, "HSE06, relaxed": 8.2}, "range_in_decades": 0.3, "H's_rate_over_D's": 1.3}}}]}], "note_on_the_runs": "A run of rough relaxations has up to four, with the time of all and the steps of the longest.", "run_times": ["rough r²SCAN relaxations of a search, in our DFT code, 9 runs (170 atoms): 102 to 519 s each on 8 vCPUs (AMD EPYC).", "rough r²SCAN bands, with their saddles and descents, in our DFT code, 26 runs (170 atoms): 366 to 2,337 s each on 8 vCPUs (AMD EPYC, Intel Xeon).", "r²SCAN saddle search and single point, in our DFT code, 3 runs (170 atoms): 284 to 420 s each on 8 vCPUs (AMD EPYC).", "single points in HSE06, DD-PBE0, HISS, with the search for lower states, in our DFT code, 6 runs (170 atoms): 38 to 67 s each on one H200.", "HSE06 saddle search and single point, in our DFT code, 3 runs (170 atoms): 35 to 37 s each on one H200.", "r²SCAN relaxation and single point, in our DFT code, 3 runs (170 atoms): 273 to 364 s each on 8 vCPUs (AMD EPYC, Intel Xeon).", "HSE06 relaxation and single point, in our DFT code, 3 runs (170 atoms): 26 to 38 s each on one H200.", "the whole cell's rough r²SCAN force constants, by finite differences, in our DFT code, 4 runs (170 atoms): 160 to 198 s each on one H200."]}